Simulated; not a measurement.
{"material": "Fm-3m Pt(111) on Pmc2₁ AlInN₂(010) [wurtzite (10-10)]", "family": "metals on semiconductors and insulators", "design": {"substrate": "AlInN2", "film": "Pt", "fit": 1}, "method": "One abrupt interface between two stoichiometric slabs in vacuum, at 0 K, with the film strained to the substrate. Indices are on the axes of each space group's standard setting. Each crystal was relaxed beforehand in r²SCAN+rVV10 in VASP. The learned potential PET-MAD ranked its faces and endings, and with D3 chose the arrangement, and but for magnetic metals and some other magnets set the film's thinning and inner displacements and each slab's far face, which DFT holds as they are. r²SCAN+rVV10 in our DFT code (PAW, 480 eV, dipole correction) relaxed up to 6 Å on each side of the interface, and the same atoms of each slab alone, for up to three pairs of endings. The values are those of the pair with the highest work of separation less the cost of its two cuts, which is the potential's less what the bare slabs gain in DFT. Band edges are those of the unstrained bulk crystals in HSE06, plus any spin–orbit shift from r²SCAN in VASP, lined up by the atoms' potentials in each slab's middle, and followed to the interface along any field there.", "check_against_measurements": {"summary": "The barriers were compared with published measurements on 249 pairs, whatever face was measured and with a pair's two barriers related by its measured gap, and were 0.45 eV off for electrons and 0.53 for holes (root mean square), with the largest misses on wide gaps. Their differences between two substrates under one metal beat predicting none, though for electrons only narrowly without the gaps of over 5 eV, but those between two metals on one substrate didn't: they were 0.44 eV off against 0.38, though 70% of those measured at 0.2 eV or more had the right sign. The works were compared with those of 62 pairs, mostly from liquid drops on ceramics or glass and then raised by 28% (the median by which the solid metals' calculated surface energies exceed their liquids' measured surface tensions), and were 0.76 J/m² too high on average, most of all on nitrides, SiC and diamond, and their differences were worse than predicting none (1.04 against 0.54 J/m²). The dipole is unchecked. Where two metals' barriers were calculated to differ by 0.65 eV or more, the measured difference was typically a third of that, so a ranking of metals is the calculation's, and may not hold in real contacts. The 25 electron barriers that were calculated at 0.6 eV or less, with 1.5 eV or more for holes, were 0.5 eV too low on average. About a fifth of the library was added after this comparison: most of its magnets, ordered alloys and semimetals, every crystal of over 24 atoms, and those with Pr, Nd or a noble gas. Eleven electron barriers with those metals, seven of them Cr's, were then 0.77 eV off, or 0.43 without Cr on BN, which was 2.2 eV too low. Three more were stopped unfinished.", "properties": {"electron barrier": {"bar": "missed, with an error in a change of substrate of 0.63 eV, against a bar of 0.40 and 1.31 for predicting no change", "least_change_taken_as_resolved": "0.65 eV"}, "hole barrier": {"bar": "missed, with an error in a change of substrate of 0.80 eV, against a bar of 0.40 and 1.71 for predicting no change", "least_change_taken_as_resolved": "0.8 eV"}}, "failed": {"a barrier's change between two metals on one substrate": "an error of 0.44 eV, against a bar of 0.40 and 0.38 for predicting no change", "work of separation": "an error in a change of 1.04 J/m², against a bar of 0.45 and 0.54 for predicting no change"}}, "known_limit": "Against measurements of liquid metals on crystals with a gap, this method's works of separation did worse than predicting no change. They are those of ideal, clean faces, and can be many times the measured ones, above all on diamond, SiC and nitrides.", "warnings": ["Under this face, AlInN₂'s ordered cell has planes with unlike shares of In and Al, where a random alloy's are alike. So its bare levels and the values belong to this ordering and ending, and needn't be the alloy's.", "AlInN₂ is a small ordered cell, which stands for a crystal whose mixed atoms are usually disordered. Its gap and band edges may differ from a random one's by a few tenths of an eV.", "Nothing tests how far the two crystals would react in time, or whether this interface could be grown. Other faces, endings or oxygen contents can give very different values."], "substrate": {"formula": "AlInN2", "space_group": "Pmc2_1", "lattice_lengths_A": [3.288, 5.762, 5.368], "face": "(010)", "cells_in_the_ending": 1, "outer_planes_before_relaxing": "InN, AlN at 1.0 Å, AlN at 2.7 Å", "on_the_relaxed_bare_face": "each element's outermost atom lies at a depth of 0.0 Å for N, 0.1 Å for In and 0.8 Å for Al", "hse06_gap_eV": 2.51, "r2scan_rvv10_gap_without_spin_orbit_coupling_eV": 1.75, "spin_orbit_coupling_included": true, "bare_ionisation_energy_eV": 6.04, "bare_electron_affinity_eV": 3.53}, "film": {"formula": "Pt", "space_group": "Fm-3m", "lattice_lengths_A": [3.935, 3.935, 3.935], "face": "(111)", "cells_in_the_ending": 1, "outer_planes_before_relaxing": "Pt, Pt at 2.3 Å", "note": "The lattice lengths are the unstrained crystal's, and the bare levels the strained film's.", "bare_work_function_eV": 5.86}, "fit": "8 cells of Pt(111) on 3 of AlInN₂(010), with [10-1] along [001], in 53.0 Å² and 144 atoms; the film is strained by +2.3% and −3.5% in the plane and +0.9% along its normal", "values": {"electron_barrier_eV": 1.08, "hole_barrier_eV": 1.43, "work_of_separation_J_per_m2": 2.77, "shortest_distance_across_A": 2.1, "interface_dipole_eV": 1.25}, "standard_errors": {}, "definitions": {"electron_barrier_eV": "The substrate's conduction edge less the Fermi level.", "hole_barrier_eV": "The Fermi level less the substrate's valence edge.", "work_of_separation_J_per_m2": "The energy to part the interface into two relaxed slabs, with the film still strained.", "shortest_distance_across_A": "The shortest distance between an atom of the substrate and one of the film.", "interface_dipole_eV": "How far joining raises the film's levels against the substrate's, from where a common vacuum level puts them."}, "search": ["the learned potential PET-MAD, with D3's dispersion, relaxed 32 placings, and has a work of separation of 2.69 J/m² for this one", "AlInN₂ ends, before relaxing and in one cell of its face, in InN, AlN at 1.0 Å, AlN at 2.7 Å", "AlInN₂'s indices are on its ordered cell's axes, and its (010) is the (10-10) face of its parent wurtzite"], "other_endings": [], "bonding": "shortest distance across 2.10 Å (Pt–N, the film's atom first); contacts within 1.17 times their covalent radii and 0.7 Å of both atoms' shortest: Pt–N 5.7 per nm² at 2.10–2.15 Å, Pt–In 9.4 per nm² at 2.57–2.99 Å", "structure": {"cell_A": [[0.0, 5.368, 0.0], [-9.864, 0.0, 0.0], [0.0, 0.0, 48.0]], "symbols": "In N Al N N Al N In In N Al N N Al N In In N Al N N Al N In In N Al N N Al N In In N Al N N Al N In In N Al N N Al N In In N Al N N Al N In In N Al N N Al N In In N Al N N Al N In In N Al N N Al N In In N Al N N Al N In In N Al N N Al N In Pt Pt Pt Pt Pt Pt Pt Pt Pt Pt Pt Pt Pt Pt Pt Pt Pt Pt Pt Pt Pt Pt Pt Pt Pt Pt Pt Pt Pt Pt Pt Pt Pt Pt Pt Pt Pt Pt Pt Pt Pt Pt Pt Pt Pt Pt Pt Pt", "substrate_atoms": 96, "positions_from_the_learned_potential_A": [[-6.58, 5.17, 6.83], [-6.58, 3.13, 6.67], [-4.93, 2.66, 7.46], [-4.93, 0.78, 7.69], [-4.93, 3.48, 9.22], [-4.93, 5.35, 9.44], [-6.58, 0.51, 10.25], [-6.58, 2.69, 10.31], [-6.58, 5.36, 12.35], [-6.58, 3.18, 12.42], [-4.93, 2.67, 13.29], [-4.93, 0.8, 13.44], [-4.93, 3.48, 14.98], [-4.93, 5.36, 15.14], [-6.58, 0.5, 16.0], [-6.58, 2.68, 16.08], [-6.58, 5.36, 18.11], [-6.58, 3.18, 18.19], [-4.93, 2.67, 19.05], [-4.93, 0.8, 19.2], [-4.93, 3.48, 20.75], [-4.93, 5.36, 20.9], [-6.58, 0.5, 21.76], [-6.58, 2.68, 21.84], [-6.56, 0.01, 23.88], [-6.56, 3.2, 23.92], [-4.93, 2.7, 24.79], [-4.93, 0.83, 25.03], [-4.92, 3.56, 26.46], [-4.92, 0.05, 26.77], [-6.64, 0.58, 27.53], [-6.55, 2.78, 27.56], [-3.29, 5.17, 6.83], [-3.29, 3.13, 6.67], [-1.64, 2.66, 7.46], [-1.65, 0.78, 7.69], [-1.65, 3.48, 9.22], [-1.64, 5.35, 9.44], [-3.29, 0.51, 10.25], [-3.29, 2.69, 10.31], [-3.29, 5.36, 12.35], [-3.29, 3.18, 12.42], [-1.64, 2.67, 13.29], [-1.64, 0.8, 13.44], [-1.64, 3.48, 14.98], [-1.64, 5.36, 15.14], [-3.29, 0.5, 16.0], [-3.29, 2.68, 16.08], [-3.29, 5.36, 18.11], [-3.29, 3.18, 18.19], [-1.64, 2.67, 19.05], [-1.64, 0.8, 19.2], [-1.64, 3.48, 20.75], [-1.64, 5.36, 20.9], [-3.29, 0.5, 21.76], [-3.29, 2.68, 21.84], [-3.3, 0.01, 23.88], [-3.29, 3.2, 23.92], [-1.65, 2.68, 24.77], [-1.64, 0.8, 24.95], [-1.64, 3.5, 26.44], [-1.64, 5.36, 26.66], [-3.22, 0.58, 27.55], [-3.3, 2.78, 27.57], [-0.0, 5.17, 6.83], [-0.0, 3.13, 6.67], [-8.22, 2.66, 7.46], [-8.22, 0.78, 7.69], [-8.22, 3.48, 9.22], [-8.22, 5.35, 9.44], [-0.0, 0.51, 10.25], [-0.0, 2.69, 10.31], [0.0, 5.36, 12.35], [0.0, 3.18, 12.42], [-8.22, 2.67, 13.29], [-8.22, 0.8, 13.44], [-8.22, 3.48, 14.98], [-8.22, 5.36, 15.14], [0.0, 0.5, 16.0], [0.0, 2.68, 16.08], [0.0, 5.36, 18.11], [0.0, 3.18, 18.19], [-8.22, 2.67, 19.05], [-8.22, 0.8, 19.2], [-8.22, 3.48, 20.75], [-8.22, 5.36, 20.9], [0.0, 0.5, 21.76], [0.0, 2.68, 21.84], [-0.0, 5.36, 23.86], [-9.86, 3.19, 23.92], [-8.21, 2.67, 24.76], [-8.22, 0.8, 24.94], [-8.21, 3.5, 26.43], [-8.23, 5.36, 26.64], [-9.86, 0.46, 27.48], [-9.85, 2.72, 27.52], [-6.82, 2.09, 41.33], [-6.0, 0.75, 39.02], [-7.63, 3.43, 36.75], [-6.79, 2.09, 34.49], [-5.98, 0.72, 32.2], [-7.24, 0.58, 29.57], [-4.35, 0.75, 41.33], [-3.53, 4.77, 39.02], [-5.17, 2.09, 36.75], [-4.33, 0.75, 34.49], [-3.44, 4.77, 32.24], [-4.94, 4.65, 29.96], [-6.82, 4.78, 41.33], [-6.0, 3.43, 39.02], [-7.63, 0.75, 36.75], [-6.82, 4.78, 34.46], [-5.89, 3.41, 32.27], [-7.41, 3.32, 29.97], [-4.35, 3.43, 41.33], [-3.53, 2.09, 39.02], [-5.17, 4.78, 36.75], [-4.32, 3.44, 34.52], [-3.42, 2.07, 32.26], [-4.96, 1.98, 29.95], [-1.89, 2.09, 41.33], [-1.07, 0.75, 39.02], [-2.7, 3.43, 36.75], [-1.84, 2.09, 34.49], [-1.05, 0.76, 32.03], [-2.61, 0.63, 29.6], [-9.29, 0.75, 41.33], [-8.46, 4.77, 39.02], [-0.23, 2.09, 36.75], [-9.27, 0.75, 34.43], [-8.46, 4.84, 32.0], [-9.83, 5.09, 29.46], [-1.89, 4.78, 41.33], [-1.07, 3.43, 39.02], [-2.7, 0.75, 36.75], [-1.84, 4.79, 34.46], [-0.95, 3.48, 32.25], [-2.54, 3.37, 30.01], [-9.29, 3.43, 41.33], [-8.46, 2.09, 39.02], [-0.23, 4.78, 36.75], [-9.24, 3.45, 34.5], [-8.36, 2.12, 32.23], [-0.07, 2.3, 30.05]], "relaxed_positions_A": [[-6.58, 5.17, 6.83], [-6.58, 3.13, 6.67], [-4.93, 2.66, 7.46], [-4.93, 0.78, 7.69], [-4.93, 3.48, 9.22], [-4.93, 5.35, 9.44], [-6.58, 0.51, 10.25], [-6.58, 2.69, 10.31], [-6.58, 5.36, 12.35], [-6.58, 3.18, 12.42], [-4.93, 2.67, 13.29], [-4.93, 0.8, 13.44], [-4.93, 3.48, 14.98], [-4.93, 5.36, 15.14], [-6.58, 0.5, 16.0], [-6.58, 2.68, 16.08], [-6.58, 5.36, 18.11], [-6.58, 3.18, 18.19], [-4.93, 2.67, 19.05], [-4.93, 0.8, 19.2], [-4.93, 3.48, 20.75], [-4.93, 5.36, 20.9], [-6.58, 0.5, 21.76], [-6.58, 2.68, 21.84], [-6.55, 0.0, 23.89], [-6.56, 3.19, 23.93], [-4.92, 2.69, 24.81], [-4.93, 0.82, 25.05], [-4.92, 3.55, 26.48], [-4.92, 0.04, 26.8], [-6.65, 0.57, 27.54], [-6.55, 2.76, 27.58], [-3.29, 5.17, 6.83], [-3.29, 3.13, 6.67], [-1.64, 2.66, 7.46], [-1.65, 0.78, 7.69], [-1.65, 3.48, 9.22], [-1.64, 5.35, 9.44], [-3.29, 0.51, 10.25], [-3.29, 2.69, 10.31], [-3.29, 5.36, 12.35], [-3.29, 3.18, 12.42], [-1.64, 2.67, 13.29], [-1.64, 0.8, 13.44], [-1.64, 3.48, 14.98], [-1.64, 5.36, 15.14], [-3.29, 0.5, 16.0], [-3.29, 2.68, 16.08], [-3.29, 5.36, 18.11], [-3.29, 3.18, 18.19], [-1.64, 2.67, 19.05], [-1.64, 0.8, 19.2], [-1.64, 3.48, 20.75], [-1.64, 5.36, 20.9], [-3.29, 0.5, 21.76], [-3.29, 2.68, 21.84], [-3.3, 0.0, 23.89], [-3.29, 3.19, 23.93], [-1.65, 2.67, 24.78], [-1.64, 0.79, 24.96], [-1.65, 3.49, 26.45], [-1.63, 5.35, 26.66], [-3.21, 0.56, 27.56], [-3.29, 2.75, 27.59], [-0.0, 5.17, 6.83], [-0.0, 3.13, 6.67], [-8.22, 2.66, 7.46], [-8.22, 0.78, 7.69], [-8.22, 3.48, 9.22], [-8.22, 5.35, 9.44], [-0.0, 0.51, 10.25], [-0.0, 2.69, 10.31], [0.0, 5.36, 12.35], [0.0, 3.18, 12.42], [-8.22, 2.67, 13.29], [-8.22, 0.8, 13.44], [-8.22, 3.48, 14.98], [-8.22, 5.36, 15.14], [0.0, 0.5, 16.0], [0.0, 2.68, 16.08], [0.0, 5.36, 18.11], [0.0, 3.18, 18.19], [-8.22, 2.67, 19.05], [-8.22, 0.8, 19.2], [-8.22, 3.48, 20.75], [-8.22, 5.36, 20.9], [0.0, 0.5, 21.76], [0.0, 2.68, 21.84], [0.0, 5.35, 23.86], [-9.86, 3.18, 23.93], [-8.21, 2.67, 24.77], [-8.22, 0.79, 24.95], [-8.2, 3.49, 26.44], [-8.22, 5.35, 26.65], [-9.86, 0.45, 27.48], [-9.85, 2.69, 27.52], [-6.83, 2.12, 41.33], [-6.01, 0.78, 39.02], [-7.64, 3.46, 36.76], [-6.82, 2.1, 34.5], [-5.98, 0.74, 32.21], [-7.23, 0.6, 29.59], [-4.36, 0.78, 41.33], [-3.54, 4.8, 39.02], [-5.18, 2.12, 36.76], [-4.36, 0.78, 34.51], [-3.45, 4.8, 32.26], [-4.93, 4.7, 30.0], [-6.83, 4.81, 41.33], [-6.01, 3.46, 39.02], [-7.64, 0.78, 36.76], [-6.85, 4.8, 34.47], [-5.91, 3.43, 32.29], [-7.43, 3.34, 29.99], [-4.36, 3.46, 41.33], [-3.54, 2.12, 39.02], [-5.18, 4.8, 36.76], [-4.33, 3.47, 34.54], [-3.45, 2.09, 32.28], [-4.96, 2.04, 29.97], [-1.9, 2.12, 41.33], [-1.08, 0.78, 39.02], [-2.71, 3.46, 36.76], [-1.84, 2.12, 34.5], [-1.06, 0.8, 32.03], [-2.59, 0.65, 29.62], [-9.3, 0.78, 41.33], [-8.47, 4.8, 39.02], [-0.24, 2.12, 36.76], [-9.29, 0.77, 34.42], [-8.46, 4.85, 32.0], [-9.81, 5.13, 29.46], [-1.9, 4.81, 41.33], [-1.08, 3.46, 39.02], [-2.71, 0.78, 36.76], [-1.86, 4.83, 34.48], [-0.97, 3.52, 32.26], [-2.55, 3.39, 30.03], [-9.3, 3.46, 41.33], [-8.47, 2.12, 39.02], [-0.24, 4.8, 36.76], [-9.25, 3.47, 34.49], [-8.38, 2.12, 32.23], [-0.09, 2.35, 30.07]], "largest_force_eV_per_A": 0.014}, "run_times": ["structure search with the learned potential PET-MAD and D3 (144 atoms): 242 s on 16 vCPUs (Intel Xeon).", "r²SCAN+rVV10 potentials and edges of a bulk crystal in our DFT code (8 atoms): 5 s on 16 vCPUs (AMD EPYC).", "HSE06 band edges of a bulk crystal in our DFT code (8 atoms): 9 s on 16 vCPUs (AMD EPYC).", "r²SCAN+rVV10 relaxation of a slab in our DFT code, 3 runs (48 to 144 atoms): 53 to 804 s each on 16 vCPUs (AMD EPYC, Intel Xeon).", "r²SCAN+rVV10 single point of a slab in our DFT code, 3 runs (48 to 144 atoms): 79 to 717 s each on 16 vCPUs (AMD EPYC, Intel Xeon)."]}